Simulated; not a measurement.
{"formula": "Ag3SbSe3", "space_group": "P2_1/c", "property": "orbital make-up of the electronic states", "method": {"name": "r²SCAN, with Löwdin's projections of the states", "program": "our DFT code", "known_error": "In our tests on 61 crystals, our DFT code and VASP agreed within 0.05 eV on a centre and 1 point on a share nine times in ten, but another choice of orbitals often changes a share by 10 to 60% of itself, and typically moves a centre by 0.1 eV, or by 0.3 for an early metal's d and 0.7 for a metal's p."}, "notes": ["Our DFT code projects the states on free atoms' orbitals, made orthogonal by Löwdin's method, and our own script averages over energy, so counts and shares are approximate.", "A shell's centre is the mean energy of the middle 80% of its filled states, over all its element's atoms, and its marks are the means around their 10% and 90% points. Its count includes its share of the bonds, so a formally empty shell has one too.", "Energies are from the valence-band top, and states are counted down to −12 eV, or −17 for Sb 5s, Sb 5p and Se 4p. A shell may have gaps between its marks, so its centre is a mean and needn't be a level. Weight in a distant band can pull a mark far out, and the centre too.", "The shares of the highest filled and the lowest empty state are means over any states that are degenerate with them. Those within 0.3 eV can differ, since a flatter band nearby can outweigh that state.", "The rest of the states lies in shells that aren't named, such as most elements' outer s, or in no orbital, as between the atoms. At the lowest empty state it is so large that the named shells are a poor description. Most metals' empty p shells aren't projected on, so their neighbours' counts and shares take in part of that weight.", "These states are calculated without spin–orbit coupling, which would split Sb 5p and Se 4p.", "The remaining notes are on the crystal's structure and ground state.", "r²SCAN puts Cu's and Ag's filled d levels too high, so such a compound's gap is typically 0.6 to 1.1 eV too narrow, and can close."], "caution": "The crystal's structure or ground state is in some doubt; see the notes after the results.", "values": {"filled_shells": {"Ag 4d": {"electrons_per_atom": 9.8, "centre_eV": -3.69, "lower_mark_eV": -4.8, "upper_mark_eV": -2.3}, "Sb 5s": {"electrons_per_atom": 1.8, "centre_eV": -8.63, "lower_mark_eV": -13.5, "upper_mark_eV": -2.3}, "Sb 5p": {"electrons_per_atom": 2.6, "centre_eV": null, "lower_mark_eV": null, "upper_mark_eV": -1.2}, "Se 4p": {"electrons_per_atom": 4.7, "centre_eV": -2.72, "lower_mark_eV": -5.3, "upper_mark_eV": -0.5}}, "shares_within_0.3_eV_of_the_valence_band_top_percent": {"Se 4p": 68, "Ag 4d": 23, "Sb 5p": 3, "Sb 5s": 1, "the rest": 6}, "shares_within_0.3_eV_of_the_conduction_band_bottom_percent": {"Se 4p": 29, "Sb 5p": 26, "Ag 4d": 5, "Sb 5s": 4, "the rest": 36}, "shares_of_the_highest_filled_state_percent": {"Se 4p": 69, "Ag 4d": 23, "Sb 5p": 2, "Sb 5s": 2, "the rest": 4}, "shares_of_the_lowest_empty_state_percent": {"Se 4p": 34, "Sb 5p": 11, "Ag 4d": 7, "Sb 5s": 6, "the rest": 42}}, "structure": {"cell": {"a": 7.09, "b": 16.669, "c": 6.519, "beta": 116.44}, "sites": [["Ag", "4e", 0.0325, 0.2401, 0.2999], ["Ag", "4e", 0.0862, 0.6101, 0.5432], ["Ag", "4e", 0.4054, 0.1883, 0.1952], ["Sb", "4e", 0.2984, 0.0521, 0.6734], ["Se", "4e", 0.0515, 0.6363, 0.9592], ["Se", "4e", 0.2726, 0.0511, 0.2589], ["Se", "4e", 0.4539, 0.6716, 0.6299]], "relaxed_in": "r²SCAN", "starting_structure": "a guess, made by putting other elements into another crystal's structure, and relaxing or resizing it with learned potentials"}, "ground_state": {"method": "r²SCAN", "program": "our DFT code", "energy_above_hull_meV_per_atom": 0, "magnetic_order": "none"}, "notes_on_the_results": {"notes": ["Part of Sb 5p lies far down, among the s bands, which pull its lower mark down to −10.3 eV, and can pull its centre too, which comes out at −3.67 eV, so neither is given as a value.", "The remaining notes are on the crystal's structure and ground state.", "Learned potentials relaxed some other structures of this formula and put them higher, and DFT didn't calculate them, so one may still be lower."]}, "run_times": {"this_property": ["Our DFT code, r²SCAN single point with density of states (28 atoms, 60 k-points, 360-point k-mesh for the density of states): 3.0 min on 16 vCPUs (AMD EPYC)."]}}